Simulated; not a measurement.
{"series": "Solutes and the host's own atoms diffusing along the coincidence interface of Rh(111) with TiN(001)", "what_changes": "the moving element", "about": "These values are gathered from the members' own records, and the series may have further members that aren't given here. A pair of members is compared in the methods that have both. The methods disagree on it if two put it in opposite orders, each by more than any stated margin, and it's otherwise too close to tell if one is within that margin. Signs are counted likewise. A percentage is null where the mean size is within the margin. Agreement between methods doesn't show that they're right.", "quantities": [{"quantity": "activation energy in the easiest direction, in eV", "methods_and_checks": ["r²SCAN forms and saddles in the DFT code, from a learned potential's search, with the other methods as single points on those structures, scaled to their own lattices. They're at 0 K, with one defect in a small periodic cell. Each activation energy counts from the lowest state in its own cell, so an interface that binds the mover can have a higher one than the crystal and still carry more. H, B, C, N and O were made to travel only as interstitials. Guests weren't tried inside the liner or cap. This sort missed its lab check, of activation energies along wires' interfaces. Differences between liners or caps were off by 0.39 eV, or 128% of their measured size. Real liners and caps are often amorphous, and ours are crystals."], "members": [{"member": "H", "r²SCAN": 0.26, "PBEsol": 0.36, "RPBE": 0.25}, {"member": "B", "r²SCAN": 2.01, "PBEsol": 2.11, "RPBE": 1.85}, {"member": "C", "r²SCAN": 1.31, "PBEsol": 1.59, "RPBE": 1.24}, {"member": "N", "r²SCAN": 1.21, "PBEsol": 1.25, "RPBE": 1.1}, {"member": "O", "r²SCAN": 1.75, "PBEsol": 1.55, "RPBE": 1.54}, {"member": "F", "r²SCAN": 2.26, "PBEsol": 2.39, "RPBE": 2.11}, {"member": "Si", "r²SCAN": 1.95, "PBEsol": 1.98, "RPBE": 1.79}, {"member": "P", "r²SCAN": 1.62, "PBEsol": 1.98, "RPBE": 1.52}, {"member": "S", "r²SCAN": 1.57, "PBEsol": 1.76, "RPBE": 1.43}, {"member": "Cl", "r²SCAN": 2.02, "PBEsol": 2.2, "RPBE": 1.86}, {"member": "Rh's own atoms", "r²SCAN": 2.09, "PBEsol": 2.25, "RPBE": 1.9}], "agreement": {"margin": 0.05, "all methods": {"on_each_member's_sign": {"agree": 11, "disagree": 0}, "on_each_pair's_order": {"agree": 47, "disagree": 2, "too_close_to_tell": 6}}, "PBEsol against r²SCAN": {"on_each_member's_sign": {"agree": 11, "disagree": 0}, "on_each_pair's_order": {"agree": 48, "disagree": 2, "too_close_to_tell": 5}, "mean_difference": 0.125, "mean_absolute_difference_as_percent_of_the_mean_size": 9.8, "mean_absolute_difference_in_changes_between_members_as_percent_of_their_mean_size": 26.5}, "RPBE against r²SCAN": {"on_each_member's_sign": {"agree": 11, "disagree": 0}, "on_each_pair's_order": {"agree": 50, "disagree": 0, "too_close_to_tell": 5}, "mean_difference": -0.133, "mean_absolute_difference_as_percent_of_the_mean_size": 8.1, "mean_absolute_difference_in_changes_between_members_as_percent_of_their_mean_size": 10.6}}}, {"quantity": "segregation energy of the lowest state, in eV (negative where it's bound)", "methods_and_checks": ["r²SCAN forms and saddles in the DFT code, from a learned potential's search, with the other methods as single points on those structures, scaled to their own lattices. They're at 0 K, with one defect in a small periodic cell. Each activation energy counts from the lowest state in its own cell, so an interface that binds the mover can have a higher one than the crystal and still carry more. H, B, C, N and O were made to travel only as interstitials. Guests weren't tried inside the liner or cap. This sort missed its lab check, of activation energies along wires' interfaces. Differences between liners or caps were off by 0.39 eV, or 128% of their measured size. Real liners and caps are often amorphous, and ours are crystals."], "members": [{"member": "H", "r²SCAN": -0.24, "PBEsol": -0.27, "RPBE": -0.23}, {"member": "B", "r²SCAN": -1.05, "PBEsol": -1.23, "RPBE": -1.03}, {"member": "C", "r²SCAN": -0.66, "PBEsol": -0.85, "RPBE": -0.67}, {"member": "N", "r²SCAN": -1.17, "PBEsol": -1.11, "RPBE": -1.16}, {"member": "O", "r²SCAN": -2.03, "PBEsol": -2.09, "RPBE": -1.97}, {"member": "F", "r²SCAN": -2.52, "PBEsol": -2.59, "RPBE": -2.43}, {"member": "Si", "r²SCAN": -0.16, "PBEsol": -0.36, "RPBE": -0.27}, {"member": "P", "r²SCAN": -0.99, "PBEsol": -1.16, "RPBE": -1.03}, {"member": "S", "r²SCAN": -1.19, "PBEsol": -1.34, "RPBE": -1.11}, {"member": "Cl", "r²SCAN": -1.68, "PBEsol": -1.72, "RPBE": -1.63}], "agreement": {"margin": 0.05, "all methods": {"on_each_member's_sign": {"agree": 10, "disagree": 0}, "on_each_pair's_order": {"agree": 40, "disagree": 2, "too_close_to_tell": 3}}, "PBEsol against r²SCAN": {"on_each_member's_sign": {"agree": 10, "disagree": 0}, "on_each_pair's_order": {"agree": 41, "disagree": 2, "too_close_to_tell": 2}, "mean_difference": -0.103, "mean_absolute_difference_as_percent_of_the_mean_size": 9.8, "mean_absolute_difference_in_changes_between_members_as_percent_of_their_mean_size": 11.5}, "RPBE against r²SCAN": {"on_each_member's_sign": {"agree": 10, "disagree": 0}, "on_each_pair's_order": {"agree": 42, "disagree": 0, "too_close_to_tell": 3}, "mean_difference": 0.016, "mean_absolute_difference_as_percent_of_the_mean_size": 4.1, "mean_absolute_difference_in_changes_between_members_as_percent_of_their_mean_size": 7.9}}}, {"quantity": "activation energy in the easiest direction less the perfect crystal's, in eV", "methods_and_checks": ["r²SCAN forms and saddles in the DFT code, from a learned potential's search, with the other methods as single points on those structures, scaled to their own lattices. They're at 0 K, with one defect in a small periodic cell. Each activation energy counts from the lowest state in its own cell, so an interface that binds the mover can have a higher one than the crystal and still carry more. H, B, C, N and O were made to travel only as interstitials. Guests weren't tried inside the liner or cap. This sort missed its lab check, of activation energies along wires' interfaces. Differences between liners or caps were off by 0.39 eV, or 128% of their measured size. Real liners and caps are often amorphous, and ours are crystals."], "members": [{"member": "H", "r²SCAN": -0.11, "PBEsol": -0.13, "RPBE": -0.12}, {"member": "B", "r²SCAN": -0.16, "PBEsol": -0.2, "RPBE": -0.2}, {"member": "C", "r²SCAN": -0.3, "PBEsol": -0.23, "RPBE": -0.3}, {"member": "N", "r²SCAN": -0.03, "PBEsol": -0.15, "RPBE": -0.03}, {"member": "O", "r²SCAN": 0.22, "PBEsol": 0.07, "RPBE": 0.21}, {"member": "F", "r²SCAN": -0.2, "PBEsol": -0.08, "RPBE": -0.22}, {"member": "Si", "r²SCAN": -0.91, "PBEsol": -1.26, "RPBE": -0.83}, {"member": "P", "r²SCAN": -0.46, "PBEsol": -0.53, "RPBE": -0.38}, {"member": "S", "r²SCAN": -0.6, "PBEsol": -0.74, "RPBE": -0.64}, {"member": "Cl", "r²SCAN": -0.71, "PBEsol": -0.97, "RPBE": -0.74}, {"member": "Rh's own atoms", "r²SCAN": -1.62, "PBEsol": -1.83, "RPBE": -1.54}], "agreement": {"margin": 0.05, "all methods": {"on_each_member's_sign": {"agree": 10, "disagree": 0, "too_close_to_tell": 1}, "on_each_pair's_order": {"agree": 48, "disagree": 1, "too_close_to_tell": 6}}, "PBEsol against r²SCAN": {"on_each_member's_sign": {"agree": 10, "disagree": 0, "too_close_to_tell": 1}, "on_each_pair's_order": {"agree": 48, "disagree": 1, "too_close_to_tell": 6}, "mean_difference": -0.106, "mean_absolute_difference_as_percent_of_the_mean_size": 29.1, "mean_absolute_difference_in_changes_between_members_as_percent_of_their_mean_size": 28.9}, "RPBE against r²SCAN": {"on_each_member's_sign": {"agree": 10, "disagree": 0, "too_close_to_tell": 1}, "on_each_pair's_order": {"agree": 53, "disagree": 0, "too_close_to_tell": 2}, "mean_difference": 0.00818, "mean_absolute_difference_as_percent_of_the_mean_size": 7.3, "mean_absolute_difference_in_changes_between_members_as_percent_of_their_mean_size": 9.3}}}, {"quantity": "activation energy of that mover's dilute flux in the easiest direction less the perfect crystal's, in eV (with the segregation energy counted)", "methods_and_checks": ["r²SCAN forms and saddles in the DFT code, from a learned potential's search, with the other methods as single points on those structures, scaled to their own lattices. They're at 0 K, with one defect in a small periodic cell. Each activation energy counts from the lowest state in its own cell, so an interface that binds the mover can have a higher one than the crystal and still carry more. H, B, C, N and O were made to travel only as interstitials. Guests weren't tried inside the liner or cap. This sort missed its lab check, of activation energies along wires' interfaces. Differences between liners or caps were off by 0.39 eV, or 128% of their measured size. Real liners and caps are often amorphous, and ours are crystals."], "members": [{"member": "H", "r²SCAN": -0.35, "PBEsol": -0.4, "RPBE": -0.36}, {"member": "B", "r²SCAN": -1.21, "PBEsol": -1.43, "RPBE": -1.23}, {"member": "C", "r²SCAN": -0.97, "PBEsol": -1.08, "RPBE": -0.97}, {"member": "N", "r²SCAN": -1.21, "PBEsol": -1.26, "RPBE": -1.18}, {"member": "O", "r²SCAN": -1.81, "PBEsol": -2.02, "RPBE": -1.76}, {"member": "F", "r²SCAN": -2.72, "PBEsol": -2.67, "RPBE": -2.64}, {"member": "Si", "r²SCAN": -1.07, "PBEsol": -1.62, "RPBE": -1.1}, {"member": "P", "r²SCAN": -1.45, "PBEsol": -1.69, "RPBE": -1.41}, {"member": "S", "r²SCAN": -1.78, "PBEsol": -2.08, "RPBE": -1.76}, {"member": "Cl", "r²SCAN": -2.4, "PBEsol": -2.7, "RPBE": -2.37}], "agreement": {"margin": 0.05, "all methods": {"on_each_member's_sign": {"agree": 10, "disagree": 0}, "on_each_pair's_order": {"agree": 40, "disagree": 2, "too_close_to_tell": 3}}, "PBEsol against r²SCAN": {"on_each_member's_sign": {"agree": 10, "disagree": 0}, "on_each_pair's_order": {"agree": 40, "disagree": 2, "too_close_to_tell": 3}, "mean_difference": -0.198, "mean_absolute_difference_as_percent_of_the_mean_size": 13.9, "mean_absolute_difference_in_changes_between_members_as_percent_of_their_mean_size": 23.8}, "RPBE against r²SCAN": {"on_each_member's_sign": {"agree": 10, "disagree": 0}, "on_each_pair's_order": {"agree": 43, "disagree": 0, "too_close_to_tell": 2}, "mean_difference": 0.019, "mean_absolute_difference_as_percent_of_the_mean_size": 2.1, "mean_absolute_difference_in_changes_between_members_as_percent_of_their_mean_size": 4.9}}}]}